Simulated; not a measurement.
{"material": "Fm-3m PaAs(100) on F-43m InP(100)", "family": "metals on semiconductors and insulators", "design": {"substrate": "InP", "film": "PaAs", "fit": 1}, "method": "One abrupt interface between two stoichiometric slabs in vacuum, at 0 K, with the film strained to the substrate. Indices are on the axes of each space group's standard setting. Each crystal was relaxed beforehand in r²SCAN+rVV10 in VASP. The learned potential PET-MAD ranked its faces and endings, and with D3 chose the arrangement, and but for magnetic metals and some other magnets set the film's thinning and inner displacements and each slab's far face, which DFT holds as they are. r²SCAN+rVV10 in our DFT code (PAW, 480 eV, dipole correction) relaxed up to 6 Å on each side of the interface, and the same atoms of each slab alone, for up to three pairs of endings. The values are those of the pair with the highest work of separation less the cost of its two cuts, which is the potential's less what the bare slabs gain in DFT. Band edges are those of the unstrained bulk crystals in HSE06, plus any spin–orbit shift from r²SCAN in VASP, lined up by the atoms' potentials in each slab's middle, and followed to the interface along any field there.", "check_against_measurements": {"summary": "The barriers were compared with published measurements on 249 pairs, whatever face was measured and with a pair's two barriers related by its measured gap, and were 0.45 eV off for electrons and 0.53 for holes (root mean square), with the largest misses on wide gaps. Their differences between two substrates under one metal beat predicting none, though for electrons only narrowly without the gaps of over 5 eV, but those between two metals on one substrate didn't: they were 0.44 eV off against 0.38, though 70% of those measured at 0.2 eV or more had the right sign. The works were compared with those of 62 pairs, mostly from liquid drops on ceramics or glass and then raised by 28% (the median by which the solid metals' calculated surface energies exceed their liquids' measured surface tensions), and were 0.76 J/m² too high on average, most of all on nitrides, SiC and diamond, and their differences were worse than predicting none (1.04 against 0.54 J/m²). The dipole is unchecked. Where two metals' barriers were calculated to differ by 0.65 eV or more, the measured difference was typically a third of that, so a ranking of metals is the calculation's, and may not hold in real contacts. The 25 electron barriers that were calculated at 0.6 eV or less, with 1.5 eV or more for holes, were 0.5 eV too low on average. About a fifth of the library was added after this comparison: most of its magnets, ordered alloys and semimetals, every crystal of over 24 atoms, and those with Pr, Nd or a noble gas. Eleven electron barriers with those metals, seven of them Cr's, were then 0.77 eV off, or 0.43 without Cr on BN, which was 2.2 eV too low. Three more were stopped unfinished.", "properties": {"electron barrier": {"bar": "missed, with an error in a change of substrate of 0.63 eV, against a bar of 0.40 and 1.31 for predicting no change", "least_change_taken_as_resolved": "0.65 eV"}, "hole barrier": {"bar": "missed, with an error in a change of substrate of 0.80 eV, against a bar of 0.40 and 1.71 for predicting no change", "least_change_taken_as_resolved": "0.8 eV"}}, "failed": {"a barrier's change between two metals on one substrate": "an error of 0.44 eV, against a bar of 0.40 and 0.38 for predicting no change", "work of separation": "an error in a change of 1.04 J/m², against a bar of 0.45 and 0.54 for predicting no change"}}, "known_limit": "Against measurements of liquid metals on crystals with a gap, this method's works of separation did worse than predicting no change. They are those of ideal, clean faces, and can be many times the measured ones, above all on diamond, SiC and nitrides. Our DFT code often warns that a k-mesh, which is shifted off Γ, lacks the crystal's symmetry. For 107 bulk crystals with that warning, the HSE06 gaps were within 0.1 eV of VASP's. Its effect on the slabs is untested.", "warnings": ["Nothing tests how far the two crystals would react in time, or whether this interface could be grown. Other faces, endings or oxygen contents can give very different values."], "caution": "Some of these results are doubtful; see the notes after them.", "substrate": {"formula": "InP", "space_group": "F-43m", "lattice_lengths_A": [5.886, 5.886, 5.886], "face": "(100)", "cells_in_the_ending": 2, "outer_planes_before_relaxing": "In, P₂ at 1.5 Å, In₂ at 2.9 Å", "on_the_relaxed_bare_face": "each element's outermost atom lies at a depth of 0.0 Å for In and 0.3 Å for P", "hse06_gap_eV": 1.38, "r2scan_rvv10_gap_without_spin_orbit_coupling_eV": 1.06, "spin_orbit_coupling_included": true, "bare_ionisation_energy_eV": 5.14, "bare_electron_affinity_eV": 3.76}, "film": {"formula": "PaAs", "space_group": "Fm-3m", "lattice_lengths_A": [5.767, 5.767, 5.767], "face": "(100)", "cells_in_the_ending": 1, "outer_planes_before_relaxing": "PaAs, PaAs at 2.9 Å", "on_the_relaxed_bare_face": "each element's outermost atom lies at a depth of 0.0 Å for As and 0.3 Å for Pa", "note": "The lattice lengths are the unstrained crystal's, and the bare levels the strained film's.", "bare_work_function_eV": 3.27}, "fit": "2 cells of PaAs(100) on 2 of InP(100), with [010] along [001], in 34.6 Å² and 48 atoms; the film is strained by +2.1% and +2.1% in the plane and −0.5% along its normal", "values": {"electron_barrier_eV": 0.15, "hole_barrier_eV": 1.23, "work_of_separation_J_per_m2": 1.72, "shortest_distance_across_A": 2.92, "interface_dipole_eV": -0.64}, "standard_errors": {"electron_barrier_eV": 0.2, "hole_barrier_eV": 0.2, "interface_dipole_eV": 0.2}, "definitions": {"electron_barrier_eV": "The substrate's conduction edge less the Fermi level.", "hole_barrier_eV": "The Fermi level less the substrate's valence edge.", "work_of_separation_J_per_m2": "The energy to part the interface into two relaxed slabs, with the film still strained.", "shortest_distance_across_A": "The shortest distance between an atom of the substrate and one of the film.", "interface_dipole_eV": "How far joining raises the film's levels against the substrate's, from where a common vacuum level puts them.", "standard_errors": "Rough allowances for tied endings, a field in a slab, charge in r²SCAN's bands or a semimetal's gap on the k-mesh. They aren't statistical, and leave out the method's own error."}, "search": ["the learned potential PET-MAD, with D3's dispersion, relaxed 32 placings of 2 pairs of endings, and has a work of separation of 1.74 J/m² for this one", "InP(100) is made neutral by a partly filled outer plane, and ends, before relaxing and in 2 cells of its face, in In, P₂ at 1.5 Å, In₂ at 2.9 Å", "PaAs ends, before relaxing and in one cell of its face, in PaAs, PaAs at 2.9 Å"], "other_endings": ["in the same DFT with InP ending in P, In₂ at 1.5 Å, P₂ at 2.9 Å, which ranks 0.19 J/m² behind: electron barrier 0.96 eV, hole barrier 0.42 eV, dipole −2.90 eV and work of separation 1.86 J/m², with a bare ionisation energy of 6.58 eV for InP and Pa–P nearest across (its joined cell's furthest atom, of P, moved 1.18 Å; less sure, for a field in a slab and states deep in a bare slab's gap)"], "bonding": "shortest distance across 2.92 Å (Pa–P, the film's atom first); contacts within 1.17 times their covalent radii and 0.7 Å of both atoms' shortest: Pa–P 5.8 per nm² at 2.92 Å, As–In 5.8 per nm² at 2.97–2.98 Å, Pa–In 5.8 per nm² at 3.12 Å", "structure": {"cell_A": [[4.162, 4.162, 0.0], [-4.162, 4.162, 0.0], [0.0, 0.0, 46.08]], "symbols": "In P P In In P P In In P P In In P P In In P P In In P P In In P P In In P P In Pa As Pa As Pa As Pa As Pa As Pa As Pa As Pa As", "substrate_atoms": 32, "positions_from_the_learned_potential_A": [[-0.0, 0.0, 6.79], [0.0, 5.95, 7.0], [0.0, 2.39, 7.0], [-2.08, 6.24, 8.55], [2.08, 6.24, 8.55], [-2.09, 4.16, 10.04], [2.09, 4.16, 10.04], [-0.0, 0.0, 11.5], [0.0, 4.16, 11.5], [-0.0, 6.24, 12.98], [0.0, 2.08, 12.98], [2.08, 2.08, 14.45], [-2.08, 2.08, 14.45], [-2.08, 4.16, 15.92], [2.08, 4.16, 15.92], [-0.0, 0.0, 17.39], [0.0, 4.16, 17.39], [-0.0, 6.24, 18.86], [0.0, 2.08, 18.86], [2.08, 2.08, 20.33], [-2.08, 2.08, 20.33], [-2.08, 4.16, 21.8], [2.08, 4.16, 21.8], [-0.0, 0.0, 23.28], [0.0, 4.16, 23.28], [-0.0, 6.23, 24.76], [-0.0, 2.1, 24.76], [2.08, 2.08, 26.22], [-2.08, 2.08, 26.23], [-2.37, 4.16, 27.73], [2.37, 4.16, 27.72], [-0.0, 4.16, 28.41], [-0.0, 6.27, 38.95], [2.07, 4.18, 39.29], [2.08, 4.22, 36.31], [-0.01, 6.3, 36.23], [-0.0, 6.3, 33.4], [2.06, 4.21, 33.47], [2.24, 4.16, 30.63], [0.0, 6.17, 30.49], [-0.0, 2.11, 38.95], [-2.09, 4.18, 39.29], [-2.09, 4.22, 36.31], [-0.01, 2.14, 36.23], [0.0, 2.12, 33.4], [-2.07, 4.21, 33.47], [-2.23, 4.17, 30.63], [0.0, 2.16, 30.49]], "relaxed_positions_A": [[-0.0, 0.0, 6.79], [0.0, 5.95, 7.0], [0.0, 2.39, 7.0], [-2.08, 6.24, 8.55], [2.08, 6.24, 8.55], [-2.09, 4.16, 10.04], [2.09, 4.16, 10.04], [0.0, 0.0, 11.5], [0.0, 4.16, 11.5], [0.0, 6.24, 12.98], [0.0, 2.08, 12.98], [2.08, 2.08, 14.45], [-2.08, 2.08, 14.45], [-2.08, 4.16, 15.92], [2.08, 4.16, 15.92], [0.0, 0.0, 17.39], [0.0, 4.16, 17.39], [0.0, 6.24, 18.86], [0.0, 2.08, 18.86], [2.08, 2.08, 20.33], [-2.08, 2.08, 20.33], [-2.08, 4.16, 21.8], [2.08, 4.16, 21.8], [0.0, 0.0, 23.28], [0.0, 4.16, 23.28], [-0.0, 6.23, 24.75], [-0.0, 2.1, 24.75], [2.08, 2.09, 26.23], [-2.08, 2.09, 26.23], [-2.39, 4.17, 27.73], [2.39, 4.17, 27.73], [-0.0, 4.18, 28.37], [0.0, 6.23, 39.0], [2.08, 4.14, 39.34], [2.08, 4.18, 36.36], [-0.0, 6.26, 36.28], [-0.0, 6.26, 33.42], [2.08, 4.18, 33.5], [2.14, 4.17, 30.64], [-0.0, 6.26, 30.49], [0.0, 2.07, 39.0], [-2.08, 4.14, 39.34], [-2.08, 4.18, 36.36], [-0.0, 2.1, 36.28], [0.0, 2.1, 33.42], [-2.08, 4.18, 33.5], [-2.14, 4.17, 30.64], [-0.0, 2.08, 30.49]], "largest_force_eV_per_A": 0.032}, "notes_on_the_results": {"warnings": ["InP's bare levels, and so the dipole, are those of its partly filled plane, and may be far from a real surface's. So may the line-up, where the crystals hardly bond.", "The Fermi level has reached r²SCAN's own conduction band, whose carriers hold it back, so the barriers are less sure. The edges are read just behind the relaxed atoms."]}, "run_times": ["structure search with the learned potential PET-MAD and D3 (48 atoms): 109 s on 16 vCPUs (Intel Xeon).", "r²SCAN+rVV10 potentials and edges of a bulk crystal in our DFT code (2 atoms): 13 s on 16 vCPUs (Intel Xeon).", "HSE06 band edges of a bulk crystal in our DFT code (2 atoms): 19 s on 16 vCPUs (Intel Xeon).", "r²SCAN+rVV10 relaxation of a slab in our DFT code, 3 runs (16 to 48 atoms): 132 to 1,497 s each on 16 vCPUs (Intel Xeon).", "r²SCAN+rVV10 single point of a slab in our DFT code, 3 runs (16 to 48 atoms): 113 to 744 s each on 16 vCPUs (Intel Xeon).", "r²SCAN+rVV10 relaxation of a slab in our DFT code, 2 runs (32 atoms): 41 to 44 s each on 16 vCPUs (AMD EPYC).", "r²SCAN+rVV10 single point of a slab in our DFT code, 2 runs (32 atoms): 33 to 72 s each on 16 vCPUs (AMD EPYC, Intel Xeon)."]}